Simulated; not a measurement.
{"formula": "SrLuGe4N7", "space_group": "P6_3mc", "property": "effective masses", "method": {"name": "r²SCAN without spin–orbit coupling or phonons, as the bare bands' conductivity masses, averaged over each edge's carriers at 300 K", "program": "The DFT code and BoltzTraP2 26.3.1", "known_error": "In our tests against HSE06 with spin–orbit coupling, r²SCAN's mean masses were 8% off for the electrons of 12 semiconductors and 13% off for the holes of nine, which were mostly too light."}, "notes": ["A carrier's mass is the harmonic mean over directions.", "The distance to the next band is the least at one k-point, among the states within 0.1 eV of the edge.", "The remaining notes are on the crystal's structure and ground state.", "The gap in r²SCAN is typically 20 to 30% too narrow, by our tests."], "structure": {"cell": {"a": 6.211, "c": 10.151}, "sites": [["Sr", "2b", "1/3", "2/3", 0], ["Lu", "2b", "1/3", "2/3", 0.3679], ["Ge", "2a", 0, 0, 0.4409], ["Ge", "6c", 0.1733, 0.8267, 0.6776], ["N", "2a", 0, 0, 0.2491], ["N", "6c", 0.1599, 0.8401, 0.498], ["N", "6c", 0.4957, 0.5043, 0.7354]], "relaxed_in": "r²SCAN", "starting_structure": "a guess, made by putting other elements into another crystal's structure, and relaxing or resizing it with learned potentials"}, "values": {"electron_mass_mₑ": 0.27, "electron_masses_by_direction_mₑ": {"in the ab plane": 0.25, "along c": 0.31}, "electron_density_of_states_mass_mₑ": 0.26, "effective_density_of_conduction_states_at_300_K_per_cm3": 3.4e+18, "conduction_bottom_at": "Γ", "distance_to_the_next_conduction_band_eV": 0.66, "hole_mass_mₑ": 2.3, "hole_masses_by_direction_mₑ": {"in the ab plane": 5.3, "along c": 1.1}, "hole_density_of_states_mass_mₑ": 6.1, "effective_density_of_valence_states_at_300_K_per_cm3": 3.8e+20, "valence_top_at": "Γ", "distance_to_the_next_valence_band_eV": 0.0}, "ground_state": {"method": "r²SCAN", "program": "dft", "energy_above_hull_meV_per_atom": 0, "magnetic_order": "none"}, "run_times": {"this_property": ["r²SCAN single point with band energies, 6 runs (26 atoms, 48 k-points): from 15 s (bands at 24 k-points) to 4.2 min (bands at 320 k-points) on 16 vCPUs (Intel Xeon), summing to 9.2 min.", "BoltzTraP2, band interpolation and Boltzmann transport (26 atoms, 9 bands, 429 irreducible k-points): 11 s on 4 vCPUs (AMD EPYC).", "Together these used 2.5 vCPU-hours."]}}